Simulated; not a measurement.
{"formula": "La2AlSi", "space_group": "Pmc2_1", "property": "plasma frequency and Fermi velocity", "method": {"name": "r²SCAN", "program": "The DFT code and BoltzTraP2 26.3.1", "known_error": "In our tests on 28 metals, its plasma frequencies missed the measured ones by 13% in the median and were mostly too high, most of all in the magnets Fe and FeSn, at 1.7 and 2.6 times the measured."}, "notes": ["BoltzTraP2 interpolated the bands from 231 irreducible k-points. The sums over the Fermi surface are at 300 K, without spin–orbit coupling. The plasma frequency is Drude's, unscreened. All electrons are taken to have one mean free path λ, which isn't calculated. Correlations that make electrons heavier are left out.", "These are the figures of the magnetic order that is given, and can change much with that order.", "The remaining notes are on the crystal's structure and ground state.", "r²SCAN can give a metal moments that are too large, or that the real one lacks, and can choose the wrong order."], "caution": "The crystal's structure or ground state is in some doubt; see the notes after the results.", "structure": {"cell": {"a": 4.171, "b": 6.2, "c": 8.589}, "sites": [["La", "2a", 0, 0.1306, 0], ["La", "2b", 0.5, 0.3556, 0.3572], ["Al", "2a", 0, 0.3645, 0.6502], ["Si", "2b", 0.5, 0.1358, 0.7125]], "relaxed_in": "r²SCAN", "starting_structure": "a guess, made by putting other elements into another crystal's structure, and relaxing or resizing it with learned potentials"}, "values": {"plasma_frequency_eV": 2.0, "rms_fermi_velocity_1e5_m_per_s": 3.06, "resistivity_times_mean_free_path_1e-16_ohm_m2": 39.7, "lowest_plasma_frequency_eV": 1.19, "highest_plasma_frequency_eV": 2.85, "resistivity_times_mean_free_path_along_best_axis_1e-16_ohm_m2": 22.4, "resistivity_times_mean_free_path_along_worst_axis_1e-16_ohm_m2": 91.4}, "ground_state": {"method": "r²SCAN", "program": "dft", "energy_above_hull_meV_per_atom": 6, "magnetic_order": "antiferromagnetic", "kind_of_order_is_decided_in_this_method": false}, "notes_on_the_results": {"notes": ["The plasma frequency is 2.85 eV along a, 1.59 along c and 1.19 along b, with a root mean square of 2.00. On their own k-mesh, these sums have 0.46 states per eV and atom at the Fermi level.", "The resistivity times λ is 22.4 × 10⁻¹⁶ Ω m² along a, 49.9 along c and 91.4 along b, with a harmonic mean of 39.7.", "The remaining notes are on the crystal's structure and ground state.", "The crystal lies 6 meV per atom above another structure of this formula, one built by analogy with a form of Pr₂AlSi, in space group Amm2.", "The magnetic order is undecided, since the lowest states are too close to rank with confidence."]}, "run_times": {"this_property": ["r²SCAN single point with band energies, 5 runs (16 atoms, 200 k-points, spin-polarised): from 88 s (bands at 40 k-points) to 5.5 min (bands at 320 k-points) on 16 vCPUs, summing to 14 min.", "BoltzTraP2, band interpolation and Boltzmann transport, 3 runs (16 atoms, 20 bands): from 4 s (40 irreducible k-points) to 4 s (231 irreducible k-points) on 4 vCPUs (AMD EPYC), summing to 12 s.", "Together these used 3.7 vCPU-hours."]}}